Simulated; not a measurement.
{"formula": "HfCl2", "space_group": "P2_1/m", "property": "band gap", "method": {"name": "HSE06, without phonons or spin–orbit coupling, but for the values that name the coupling", "program": "dft", "known_error": "In our tests on 150 semiconductors to which it gave 1 to 4 eV, HSE06 missed the measured gap by 0.3 eV on average, and was up to about 1 eV too narrow in ionic ones."}, "notes": ["HSE06's band edges were sought on its k-mesh, at points where the ground state's bands lie at or near their edges, and where its own levels pointed to a narrower gap. So a place that symmetry doesn't fix is usually taken from those bands, and is only rough.", "The change that spin–orbit coupling makes to the gap is from HSE06 made self-consistent with it.", "Coordinates of k are in the reciprocal axes of the conventional cell."], "caution": "The crystal's structure or ground state is in some doubt; see the notes after the results.", "values": {"band_gap_eV": 1.32, "gap_type": "direct", "valence_top_at": "near k = (0.01, 0.2, −0.06)", "conduction_bottom_at": "near k = (0.01, 0.2, −0.06)", "least_direct_gap_eV": 1.32, "band_gap_with_spin_orbit_eV": 1.32, "least_direct_gap_with_spin_orbit_eV": 1.32}, "structure": {"cell": {"a": 6.095, "b": 3.251, "c": 13.207, "beta": 96.53}, "sites": [["Hf", "2e", 0.198, 0.25, 0.4963], ["Hf", "2e", 0.6998, 0.25, 0.0042], ["Cl", "2e", 0.0998, 0.25, 0.1112], ["Cl", "2e", 0.3861, 0.25, 0.8526], ["Cl", "2e", 0.544, 0.25, 0.3887], ["Cl", "2e", 0.9562, 0.25, 0.6472]], "relaxed_in": "r²SCAN+rVV10", "starting_structure": "a guess, made by putting other elements into a known structure and scaling its cell"}, "ground_state": {"method": "r²SCAN+rVV10", "program": "dft", "energy_above_hull_meV_per_atom": 68, "band_gap_eV": 0.88, "band_gap_with_spin_orbit_eV": 0.88, "magnetic_order": "none"}, "notes_on_the_results": {"notes": ["The remaining notes are on the crystal's structure and ground state.", "Another structure of this formula, one built by analogy with a form of ZrCl₂, in space group R3m, lies 55 meV per atom below the crystal."]}, "run_times": {"this_property": ["HSE06 single point with band energies, 2 runs (12 atoms): 17 s (18 k-points, bands at 2 k-points) and 51 s (70 k-points, bands at 4 k-points) on 16 vCPUs (Intel Xeon).", "HSE06+SOC single point with band energies (12 atoms, 18 k-points, bands at 2 k-points): 2.5 min on 16 vCPUs (Intel Xeon).", "Together these used 57 vCPU-minutes."]}}